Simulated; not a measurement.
{"formula": "Y2PdSn4", "space_group": "Amm2", "property": "orbital make-up of the electronic states", "method": {"name": "r²SCAN, with Löwdin's projections of the states", "program": "our DFT code", "known_error": "In our tests on 61 crystals, our DFT code and VASP agreed within 0.05 eV on a centre and 1 point on a share nine times in ten, but another choice of orbitals often changes a share by 10 to 60% of itself, and typically moves a centre by 0.1 eV, or by 0.3 for an early metal's d and 0.7 for a metal's p."}, "notes": ["Our DFT code projects the states on free atoms' orbitals, made orthogonal by Löwdin's method, and our own script averages over energy, so counts and shares are approximate.", "A shell's centre is the mean energy of the middle 80% of its filled states, over all its element's atoms, and its marks are the means around their 10% and 90% points. Its count includes its share of the bonds, so a formally empty shell has one too.", "Energies are from the Fermi level, and states are counted down to −12 eV, or −17 for Y 4d, Sn 5s and Sn 5p. A shell may have gaps between its marks, so its centre is a mean and needn't be a level. Weight in a distant band can pull a mark far out, and the centre too.", "Densities of states are of both spins, and are converged to about 5%, except beside narrow peaks and in dips. Those at the Fermi level are averaged over about 0.1 eV, so beside a steep edge they take in its tail.", "The rest of the states lies in shells that aren't named, such as most elements' outer s, or in no orbital, as between the atoms. Most metals' empty p shells aren't projected on, so their neighbours' counts and shares take in part of that weight.", "The d shell of Y is wide enough to take in part of the neighbours' states, so its weight in the filled states and at the Fermi level can be too high.", "These states are calculated without spin–orbit coupling, which would split Sn 5p."], "values": {"filled_shells": {"Y 4d": {"electrons_per_atom": 2.1, "centre_eV": -2.21, "lower_mark_eV": -6.9, "upper_mark_eV": -0.4}, "Pd 4d": {"electrons_per_atom": 9.3, "centre_eV": -3.68, "lower_mark_eV": -5.0, "upper_mark_eV": -2.0}, "Sn 5s": {"electrons_per_atom": 1.4, "centre_eV": -7.61, "lower_mark_eV": -9.9, "upper_mark_eV": -2.9}, "Sn 5p": {"electrons_per_atom": 2.8, "centre_eV": -2.92, "lower_mark_eV": -6.9, "upper_mark_eV": -0.8}}, "states_at_the_fermi_level_per_eV_per_atom": 0.3, "mean_states_per_eV_per_atom_in_ranges_from_the_fermi_level": {"−1.5 to 0 eV": 0.55, "−0.3 to 0 eV": 0.33, "0 to 0.3 eV": 0.32, "0 to 1.5 eV": 0.36}, "shares_at_the_fermi_level_percent": {"Sn 5p": 43, "Y 4d": 41, "Pd 4d": 7, "Sn 5s": 5, "the rest": 4}, "states_at_the_fermi_level_per_eV_per_atom_of_its_element": {"Y 4d": 0.44, "Pd 4d": 0.15, "Sn 5s": 0.027, "Sn 5p": 0.23}}, "structure": {"cell": {"a": 4.365, "b": 4.339, "c": 18.478}, "sites": [["Y", "2a", 0, 0, 0], ["Y", "2b", 0.5, 0, 0.2144], ["Pd", "2a", 0, 0, 0.7837], ["Sn", "2a", 0, 0, 0.3701], ["Sn", "2a", 0, 0, 0.6452], ["Sn", "2b", 0.5, 0, 0.545], ["Sn", "2b", 0.5, 0, 0.868]], "relaxed_in": "r²SCAN", "starting_structure": "a guess, made by putting other elements into another crystal's structure, and relaxing or resizing it with learned potentials"}, "ground_state": {"method": "r²SCAN", "program": "our DFT code", "energy_above_hull_meV_per_atom": 54, "magnetic_order": "none"}, "notes_on_the_results": {"notes": ["Within 1.5 eV of the Fermi level the density of states, per eV and atom and averaged over about 0.1 eV, is highest (0.76) at −1.05 eV. Within 1.5 eV of the Fermi level it is lowest (0.23) at +0.65 eV."]}, "run_times": {"this_property": ["Our DFT code, r²SCAN single point with density of states (7 atoms, 648 k-points, 3,840-point k-mesh for the density of states): 56 s on 16 vCPUs (AMD EPYC)."]}}